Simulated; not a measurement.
{"material": "I4/mcm Ta₂Ni(211) on F-43m SiC(110)", "family": "metals on semiconductors and insulators", "design": {"substrate": "SiC", "film": "Ta2Ni", "fit": 1}, "method": "One abrupt interface between two stoichiometric slabs in vacuum, at 0 K, with the film strained to the substrate. Indices are on the axes of each space group's standard setting. Each crystal was relaxed beforehand in r²SCAN+rVV10 in VASP. The learned potential PET-MAD ranked its faces and endings, and with D3 chose the arrangement, and but for magnetic metals and some other magnets set the film's thinning and inner displacements and each slab's far face, which DFT holds as they are. r²SCAN+rVV10 in our DFT code (PAW, 480 eV, dipole correction) relaxed up to 6 Å on each side of the interface, and the same atoms of each slab alone, for up to three pairs of endings. The values are those of the pair with the highest work of separation less the cost of its two cuts, which is the potential's less what the bare slabs gain in DFT. Band edges are those of the unstrained bulk crystals in HSE06, plus any spin–orbit shift from r²SCAN in VASP, lined up by the atoms' potentials in each slab's middle, and followed to the interface along any field there.", "check_against_measurements": {"summary": "The barriers were compared with published measurements on 249 pairs, whatever face was measured and with a pair's two barriers related by its measured gap, and were 0.45 eV off for electrons and 0.53 for holes (root mean square), with the largest misses on wide gaps. Their differences between two substrates under one metal beat predicting none, though for electrons only narrowly without the gaps of over 5 eV, but those between two metals on one substrate didn't: they were 0.44 eV off against 0.38, though 70% of those measured at 0.2 eV or more had the right sign. The works were compared with those of 62 pairs, mostly from liquid drops on ceramics or glass and then raised by 28% (the median by which the solid metals' calculated surface energies exceed their liquids' measured surface tensions), and were 0.76 J/m² too high on average, most of all on nitrides, SiC and diamond, and their differences were worse than predicting none (1.04 against 0.54 J/m²). The dipole is unchecked. Where two metals' barriers were calculated to differ by 0.65 eV or more, the measured difference was typically a third of that, so a ranking of metals is the calculation's, and may not hold in real contacts. The 25 electron barriers that were calculated at 0.6 eV or less, with 1.5 eV or more for holes, were 0.5 eV too low on average. About a fifth of the library was added after this comparison: most of its magnets, ordered alloys and semimetals, every crystal of over 24 atoms, and those with Pr, Nd or a noble gas. Eleven electron barriers with those metals, seven of them Cr's, were then 0.77 eV off, or 0.43 without Cr on BN, which was 2.2 eV too low. Three more were stopped unfinished.", "properties": {"electron barrier": {"bar": "missed, with an error in a change of substrate of 0.63 eV, against a bar of 0.40 and 1.31 for predicting no change", "least_change_taken_as_resolved": "0.65 eV"}, "hole barrier": {"bar": "missed, with an error in a change of substrate of 0.80 eV, against a bar of 0.40 and 1.71 for predicting no change", "least_change_taken_as_resolved": "0.8 eV"}}, "failed": {"a barrier's change between two metals on one substrate": "an error of 0.44 eV, against a bar of 0.40 and 0.38 for predicting no change", "work of separation": "an error in a change of 1.04 J/m², against a bar of 0.45 and 0.54 for predicting no change"}}, "known_limit": "Against measurements of liquid metals on crystals with a gap, this method's works of separation did worse than predicting no change. They are those of ideal, clean faces, and can be many times the measured ones, above all on diamond, SiC and nitrides. Our DFT code often warns that a k-mesh, which is shifted off Γ, lacks the crystal's symmetry. For 107 bulk crystals with that warning, the HSE06 gaps were within 0.1 eV of VASP's. Its effect on the slabs is untested.", "warnings": ["Nothing tests how far the two crystals would react in time, or whether this interface could be grown. Other faces, endings or oxygen contents can give very different values."], "caution": "Some of these results are doubtful; see the notes after them.", "substrate": {"formula": "SiC", "space_group": "F-43m", "lattice_lengths_A": [4.35, 4.35, 4.35], "face": "(110)", "cells_in_the_ending": 1, "outer_planes_before_relaxing": "SiC, SiC at 1.5 Å", "on_the_relaxed_bare_face": "each element's outermost atom lies at a depth of 0.0 Å for C and 0.2 Å for Si", "hse06_gap_eV": 2.22, "r2scan_rvv10_gap_without_spin_orbit_coupling_eV": 1.68, "spin_orbit_coupling_included": false, "bare_ionisation_energy_eV": 6.72, "bare_electron_affinity_eV": 4.5}, "film": {"formula": "Ta2Ni", "space_group": "I4/mcm", "lattice_lengths_A": [6.167, 6.167, 4.831], "face": "(211)", "cells_in_the_ending": 1, "outer_planes_before_relaxing": "TaNi, Ta₂ at 0.6 Å, TaNi at 1.1 Å, TaNi at 2.5 Å", "on_the_relaxed_bare_face": "each element's outermost atom lies at a depth of 0.0 Å for Ni and 0.3 Å for Ta", "note": "The lattice lengths are the unstrained crystal's, and the bare levels the strained film's.", "bare_work_function_eV": 4.54}, "fit": "2 cells of Ta₂Ni(211) on 6 of SiC(110), with [11-3] along [001], in 80.3 Å² and 204 atoms; the film is strained by +3.1% and +1.6% in the plane and −1.7% along its normal", "values": {"electron_barrier_eV": 0.42, "hole_barrier_eV": 1.8, "work_of_separation_J_per_m2": 4.48, "shortest_distance_across_A": 1.98, "interface_dipole_eV": -0.37}, "standard_errors": {"work_of_separation_J_per_m2": 0.03, "electron_barrier_eV": 0.05, "hole_barrier_eV": 0.05, "interface_dipole_eV": 0.18, "shortest_distance_across_A": 0.07}, "definitions": {"electron_barrier_eV": "The substrate's conduction edge less the Fermi level.", "hole_barrier_eV": "The Fermi level less the substrate's valence edge.", "work_of_separation_J_per_m2": "The energy to part the interface into two relaxed slabs, with the film still strained.", "shortest_distance_across_A": "The shortest distance between an atom of the substrate and one of the film.", "interface_dipole_eV": "How far joining raises the film's levels against the substrate's, from where a common vacuum level puts them.", "standard_errors": "Rough allowances for tied endings, a field in a slab, charge in r²SCAN's bands or a semimetal's gap on the k-mesh. They aren't statistical, and leave out the method's own error."}, "search": ["the learned potential PET-MAD, with D3's dispersion, relaxed 48 placings of 3 pairs of endings, and has a work of separation of 4.61 J/m² for this one", "SiC ends, before relaxing and in one cell of its face, in SiC, SiC at 1.5 Å", "Ta₂Ni ends, before relaxing and in one cell of its face, in TaNi, Ta₂ at 0.6 Å, TaNi at 1.1 Å, TaNi at 2.5 Å"], "other_endings": ["in the same DFT with Ta₂Ni ending in Ta, Ta₂ at 0.4 Å, TaNi at 0.9 Å, TaNi at 2.3 Å, which ranks 0.11 J/m² behind: electron barrier 0.53 eV, hole barrier 1.70 eV, dipole −0.73 eV and work of separation 4.53 J/m², with a bare work function of 4.29 eV for Ta₂Ni and Ta–C nearest across (its joined cell's furthest atom, of Ta, moved 0.44 Å; less sure, for states deep in a bare slab's gap)", "in the same DFT with Ta₂Ni ending in Ni, TaNi at 1.3 Å, Ta₂ at 1.8 Å, TaNi at 2.3 Å, which ranks 0.62 J/m² behind: electron barrier 0.39 eV, hole barrier 1.83 eV, dipole −0.52 eV and work of separation 4.05 J/m², with a bare work function of 4.37 eV for Ta₂Ni and Ni–C nearest across (its joined cell's furthest atom, of Ni, moved 2.23 Å; less sure, for states deep in a bare slab's gap and a rearranged joined cell)", "another pair of endings ties with the first, in this ranking or in the potential's alone, so its values could have come first"], "bonding": "shortest distance across 1.98 Å (Ni–C, the film's atom first); contacts within 1.17 times their covalent radii and 0.7 Å of both atoms' shortest: Ni–C 2.5 per nm² at 1.98–2.03 Å, Ni–Si 6.2 per nm² at 2.14–2.64 Å, Ta–C 12.5 per nm² at 2.17–2.73 Å, Ta–Si 16.2 per nm² at 2.51–2.99 Å", "structure": {"cell_A": [[0.0, 8.701, 0.0], [-9.228, -4.35, 0.0], [0.0, 0.0, 43.2]], "symbols": "Si C Si C Si C Si C Si C Si C Si C Si C Si C Si C Si C Si C Si C Si C Si C Si C Si C Si C Si C Si C Si C Si C Si C Si C Si C Si C Si C Si C Si C Si C Si C Si C Si C Si C Si C Si C Si C Si C Si C Si C Si C Si C Si C Si C Si C Si C Si C Si C Si C Si C Si C Si C Si C Si C Si C Si C Si C Si C Si C Si C Si C Si C Si C Si C Si C Si C Si C Si C Si C Si C Si C Si C Ni Ta Ta Ta Ta Ni Ni Ta Ta Ta Ta Ni Ni Ta Ta Ta Ta Ni Ni Ta Ta Ta Ta Ni Ni Ta Ta Ta Ta Ni Ni Ta Ta Ta Ta Ni Ni Ta Ta Ta Ta Ni Ni Ta Ta Ta Ta Ni Ni Ta Ta Ta Ta Ni Ni Ta Ta Ta Ta Ni", "substrate_atoms": 144, "positions_from_the_learned_potential_A": [[-4.62, 1.95, 7.48], [-6.15, 1.13, 7.24], [-6.15, 0.0, 8.71], [-4.62, 3.29, 8.75], [-4.62, 2.17, 10.32], [-6.15, 1.08, 10.3], [-6.15, 0.0, 11.84], [-4.62, 3.27, 11.84], [-4.61, 2.18, 13.38], [-6.15, 1.09, 13.38], [-6.15, -0.0, 14.91], [-4.61, 3.26, 14.91], [-4.61, 2.18, 16.45], [-6.15, 1.09, 16.45], [-6.15, -0.0, 17.99], [-4.61, 3.26, 17.99], [-4.62, 2.18, 19.52], [-6.16, 1.09, 19.52], [-6.15, -0.01, 21.04], [-4.62, 3.26, 21.06], [-4.61, 2.15, 22.6], [-6.15, 1.07, 22.56], [-6.14, -0.02, 24.08], [-4.54, 3.25, 24.05], [-4.62, 6.3, 7.48], [-6.15, 5.48, 7.24], [-6.15, 4.35, 8.71], [-4.62, -1.06, 8.75], [-4.62, 6.52, 10.32], [-6.15, 5.43, 10.3], [-6.15, 4.35, 11.84], [-4.62, -1.08, 11.84], [-4.61, 6.53, 13.38], [-6.15, 5.44, 13.38], [-6.15, 4.35, 14.91], [-4.61, -1.09, 14.91], [-4.61, -2.18, 16.45], [-6.15, 5.44, 16.45], [-6.15, 4.35, 17.99], [-4.61, -1.09, 17.99], [-4.61, 6.52, 19.53], [-6.15, 5.44, 19.52], [-6.15, 4.36, 21.05], [-4.61, -1.08, 21.07], [-4.61, -2.15, 22.64], [-6.17, 5.48, 22.58], [-6.16, 4.27, 23.99], [-4.6, -1.13, 24.21], [-1.54, 1.95, 7.48], [-3.08, 1.13, 7.24], [-3.08, 0.0, 8.71], [-1.54, 3.29, 8.75], [-1.54, 2.17, 10.32], [-3.08, 1.08, 10.3], [-3.08, 0.0, 11.84], [-1.54, 3.27, 11.84], [-1.54, 2.18, 13.38], [-3.08, 1.09, 13.38], [-3.08, -0.0, 14.91], [-1.54, 3.26, 14.91], [-1.54, 2.18, 16.45], [-3.08, 1.09, 16.45], [-3.08, -0.0, 17.99], [-1.54, 3.26, 17.99], [-1.54, 2.17, 19.52], [-3.08, 1.09, 19.52], [-3.07, -0.0, 21.03], [-1.54, 3.26, 21.06], [-1.54, 2.18, 22.61], [-3.06, 1.08, 22.55], [-3.02, -0.01, 24.06], [-1.56, 3.24, 24.17], [-1.54, 6.3, 7.48], [-3.08, 5.48, 7.24], [-3.08, 4.35, 8.71], [-1.54, 7.64, 8.75], [-1.54, 6.52, 10.32], [-3.08, 5.43, 10.3], [-3.08, 4.35, 11.84], [-1.54, 7.62, 11.84], [-1.54, 6.53, 13.38], [-3.08, 5.44, 13.38], [-3.08, 4.35, 14.91], [-1.54, 7.61, 14.91], [-1.54, 6.53, 16.45], [-3.08, 5.44, 16.45], [-3.08, 4.35, 17.99], [-1.54, 7.61, 17.99], [-1.53, 6.53, 19.52], [-3.07, 5.44, 19.52], [-3.08, 4.35, 21.03], [-1.52, 7.63, 21.06], [-1.53, 6.55, 22.59], [-3.07, 5.5, 22.52], [-3.08, 4.4, 24.0], [-1.55, 7.58, 24.16], [-7.69, -2.4, 7.48], [-0.0, 1.13, 7.24], [-0.0, 0.0, 8.71], [-7.69, -1.06, 8.75], [-7.69, -2.18, 10.32], [-0.0, 1.08, 10.3], [-0.0, 0.0, 11.84], [-7.69, -1.08, 11.84], [-7.69, -2.18, 13.38], [0.0, 1.09, 13.38], [-9.23, 4.35, 14.91], [-7.69, -1.09, 14.91], [-7.69, -2.18, 16.45], [-9.23, -3.26, 16.45], [-9.23, -4.35, 17.99], [-7.69, -1.09, 17.99], [-7.69, -2.17, 19.53], [-9.23, -3.26, 19.53], [-9.22, -4.34, 21.06], [-7.7, -1.09, 21.08], [-7.7, -2.13, 22.66], [-9.22, -3.23, 22.62], [-0.01, 8.67, 24.12], [-7.71, -1.06, 24.27], [-7.69, 1.95, 7.48], [-0.0, 5.48, 7.24], [-0.0, 4.35, 8.71], [-7.69, 3.29, 8.75], [-7.69, 2.17, 10.32], [-0.0, 5.43, 10.3], [-0.0, 4.35, 11.84], [-7.69, 3.27, 11.84], [-7.69, 2.18, 13.38], [0.0, 5.44, 13.38], [-9.23, -0.0, 14.91], [-7.69, 3.26, 14.91], [-7.69, 2.18, 16.45], [-9.23, 1.09, 16.45], [-9.23, -0.0, 17.99], [-7.69, 3.26, 17.99], [-7.69, 2.18, 19.53], [-9.23, 1.09, 19.52], [-0.01, 4.34, 21.04], [-7.69, 3.26, 21.08], [-7.69, 2.14, 22.6], [-0.01, 5.44, 22.56], [-0.12, 4.47, 24.18], [-7.72, 3.18, 24.14], [-8.31, 2.42, 35.96], [-4.54, 0.37, 35.6], [-1.12, -0.37, 35.34], [-5.8, 3.16, 35.3], [-7.21, 0.3, 34.98], [-3.26, 6.89, 35.0], [-2.96, 0.27, 33.69], [-8.35, 2.5, 33.49], [-5.15, 1.75, 33.13], [-5.07, -1.21, 33.06], [-6.44, 4.6, 32.75], [-7.26, 0.25, 32.51], [-6.89, 2.4, 31.34], [-3.05, 0.23, 31.14], [-4.42, 6.03, 30.82], [-4.39, 3.09, 30.72], [-5.75, 0.19, 30.43], [-6.55, 4.56, 30.19], [-1.56, 0.15, 28.99], [-6.97, 2.37, 28.8], [-3.69, 1.61, 28.52], [-3.67, -1.35, 28.41], [-5.07, 4.54, 28.13], [-5.94, 0.15, 27.95], [-5.51, 2.31, 26.73], [-1.57, 0.02, 26.39], [-7.61, 3.85, 26.21], [-7.56, 0.76, 26.1], [-4.48, 0.12, 26.09], [-4.83, 4.38, 25.67], [-3.69, 4.6, 35.96], [-9.15, -1.8, 35.6], [-5.74, -2.55, 35.34], [-1.18, 5.33, 35.3], [-2.6, 2.47, 34.98], [-7.88, 4.71, 35.0], [-7.58, -1.91, 33.69], [-3.73, 4.67, 33.49], [-0.54, 3.93, 33.13], [-0.45, 0.97, 33.06], [-1.83, 6.78, 32.75], [-2.64, 2.43, 32.51], [-2.27, 4.57, 31.34], [-7.66, -1.95, 31.14], [-9.03, 3.85, 30.82], [-9.0, 0.92, 30.72], [-1.14, 2.37, 30.39], [-1.92, 6.72, 30.18], [-6.21, -2.01, 28.96], [-2.34, 4.53, 28.76], [-8.38, -0.58, 28.45], [-8.32, -3.47, 28.42], [-0.42, 6.67, 28.05], [-1.25, 2.31, 27.82], [-0.94, 4.43, 26.61], [-6.23, -2.12, 26.25], [-3.01, 6.13, 26.08], [-2.93, 2.63, 25.94], [-9.07, -2.14, 25.76], [-0.44, 6.47, 25.44]], "relaxed_positions_A": [[-4.62, 1.95, 7.48], [-6.15, 1.13, 7.24], [-6.15, 0.0, 8.71], [-4.62, 3.29, 8.75], [-4.62, 2.17, 10.32], [-6.15, 1.08, 10.3], [-6.15, 0.0, 11.84], [-4.62, 3.27, 11.84], [-4.61, 2.18, 13.38], [-6.15, 1.09, 13.38], [-6.15, 0.0, 14.91], [-4.61, 3.26, 14.91], [-4.61, 2.18, 16.45], [-6.15, 1.09, 16.45], [-6.15, 0.0, 17.99], [-4.61, 3.26, 17.99], [-4.62, 2.18, 19.53], [-6.15, 1.09, 19.52], [-6.15, -0.01, 21.05], [-4.62, 3.26, 21.08], [-4.6, 2.15, 22.62], [-6.15, 1.07, 22.58], [-6.13, 0.0, 24.11], [-4.55, 3.25, 24.08], [-4.62, 6.3, 7.48], [-6.15, 5.48, 7.24], [-6.15, 4.35, 8.71], [-4.62, -1.06, 8.75], [-4.62, 6.52, 10.32], [-6.15, 5.43, 10.3], [-6.15, 4.35, 11.84], [-4.62, -1.08, 11.84], [-4.61, 6.53, 13.38], [-6.15, 5.44, 13.38], [-6.15, 4.35, 14.91], [-4.61, -1.09, 14.91], [-4.61, -2.18, 16.45], [-6.15, 5.44, 16.45], [-6.15, 4.35, 17.99], [-4.61, -1.09, 17.99], [-4.61, 6.52, 19.53], [-6.15, 5.44, 19.53], [-6.16, 4.35, 21.06], [-4.61, -1.09, 21.08], [-4.62, -2.16, 22.65], [-6.17, 5.47, 22.6], [-6.17, 4.29, 24.02], [-4.61, -1.14, 24.25], [-1.54, 1.95, 7.48], [-3.08, 1.13, 7.24], [-3.08, 0.0, 8.71], [-1.54, 3.29, 8.75], [-1.54, 2.17, 10.32], [-3.08, 1.08, 10.3], [-3.08, 0.0, 11.84], [-1.54, 3.27, 11.84], [-1.54, 2.18, 13.38], [-3.08, 1.09, 13.38], [-3.08, 0.0, 14.91], [-1.54, 3.26, 14.91], [-1.54, 2.18, 16.45], [-3.08, 1.09, 16.45], [-3.08, 0.0, 17.99], [-1.54, 3.26, 17.99], [-1.54, 2.17, 19.53], [-3.08, 1.09, 19.52], [-3.07, -0.01, 21.05], [-1.55, 3.25, 21.07], [-1.55, 2.18, 22.62], [-3.06, 1.07, 22.58], [-3.01, -0.04, 24.08], [-1.57, 3.23, 24.18], [-1.54, 6.3, 7.48], [-3.08, 5.48, 7.24], [-3.08, 4.35, 8.71], [-1.54, 7.64, 8.75], [-1.54, 6.52, 10.32], [-3.08, 5.43, 10.3], [-3.08, 4.35, 11.84], [-1.54, 7.62, 11.84], [-1.54, 6.53, 13.38], [-3.08, 5.44, 13.38], [-3.08, 4.35, 14.91], [-1.54, 7.61, 14.91], [-1.54, 6.53, 16.45], [-3.08, 5.44, 16.45], [-3.08, 4.35, 17.99], [-1.54, 7.61, 17.99], [-1.53, 6.53, 19.53], [-3.07, 5.44, 19.52], [-3.08, 4.35, 21.05], [-1.52, 7.62, 21.07], [-1.53, 6.54, 22.6], [-3.07, 5.49, 22.55], [-3.07, 4.41, 24.06], [-1.52, 7.58, 24.16], [-7.69, -2.4, 7.48], [-0.0, 1.13, 7.24], [-0.0, 0.0, 8.71], [-7.69, -1.06, 8.75], [-7.69, -2.18, 10.32], [-0.0, 1.08, 10.3], [-0.0, 0.0, 11.84], [-7.69, -1.08, 11.84], [-7.69, -2.18, 13.38], [0.0, 1.09, 13.38], [-9.23, 4.35, 14.91], [-7.69, -1.09, 14.91], [-7.69, -2.18, 16.45], [-9.23, -3.26, 16.45], [-9.23, -4.35, 17.99], [-7.69, -1.09, 17.99], [-7.69, -2.17, 19.54], [-9.23, -3.26, 19.53], [-9.22, -4.34, 21.07], [-7.69, -1.08, 21.09], [-7.7, -2.12, 22.67], [-9.22, -3.22, 22.62], [-0.01, 8.69, 24.13], [-7.69, -1.06, 24.33], [-7.69, 1.95, 7.48], [-0.0, 5.48, 7.24], [-0.0, 4.35, 8.71], [-7.69, 3.29, 8.75], [-7.69, 2.17, 10.32], [-0.0, 5.43, 10.3], [-0.0, 4.35, 11.84], [-7.69, 3.27, 11.84], [-7.69, 2.18, 13.38], [0.0, 5.44, 13.38], [-9.23, 0.0, 14.91], [-7.69, 3.26, 14.91], [-7.69, 2.18, 16.45], [-9.23, 1.09, 16.45], [-9.23, 0.0, 17.99], [-7.69, 3.26, 17.99], [-7.69, 2.17, 19.53], [-9.23, 1.09, 19.52], [-0.01, 4.34, 21.05], [-7.69, 3.26, 21.08], [-7.7, 2.13, 22.62], [-0.01, 5.42, 22.57], [-0.14, 4.45, 24.21], [-7.73, 3.17, 24.15], [-8.32, 2.48, 36.0], [-4.55, 0.43, 35.64], [-1.13, -0.32, 35.38], [-5.8, 3.21, 35.35], [-7.22, 0.35, 35.03], [-3.27, 6.94, 35.04], [-2.97, 0.32, 33.74], [-8.35, 2.55, 33.54], [-5.16, 1.81, 33.17], [-5.08, -1.15, 33.11], [-6.45, 4.65, 32.79], [-7.26, 0.31, 32.55], [-6.9, 2.45, 31.38], [-3.06, 0.28, 31.18], [-4.43, 6.08, 30.86], [-4.4, 3.14, 30.76], [-5.77, 0.22, 30.47], [-6.57, 4.6, 30.23], [-1.56, 0.18, 29.03], [-6.96, 2.38, 28.82], [-3.74, 1.64, 28.55], [-3.68, -1.34, 28.42], [-5.09, 4.56, 28.14], [-5.97, 0.14, 27.95], [-5.51, 2.31, 26.7], [-1.55, 0.02, 26.39], [-7.61, 3.84, 26.22], [-7.6, 0.74, 26.12], [-4.44, 0.1, 26.13], [-4.83, 4.37, 25.69], [-3.7, 4.65, 36.0], [-9.16, -1.75, 35.64], [-5.75, -2.49, 35.38], [-1.19, 5.39, 35.35], [-2.61, 2.53, 35.03], [-7.89, 4.77, 35.04], [-7.58, -1.86, 33.74], [-3.74, 4.73, 33.54], [-0.55, 3.98, 33.17], [-0.46, 1.02, 33.11], [-1.84, 6.83, 32.79], [-2.65, 2.48, 32.55], [-2.28, 4.63, 31.38], [-7.67, -1.89, 31.18], [-9.04, 3.91, 30.86], [-9.01, 0.97, 30.76], [-1.15, 2.4, 30.46], [-1.93, 6.76, 30.21], [-6.2, -1.98, 28.99], [-2.34, 4.53, 28.79], [-8.41, -0.56, 28.51], [-8.31, -3.45, 28.43], [-0.42, 6.69, 28.08], [-1.27, 2.31, 27.88], [-0.91, 4.42, 26.65], [-6.22, -2.12, 26.22], [-2.98, 6.07, 26.17], [-2.88, 2.66, 26.01], [-9.01, -2.15, 25.85], [-0.45, 6.45, 25.47]], "largest_force_eV_per_A": 0.05}, "notes_on_the_results": {"warnings": ["Alone, the slab of SiC has states deep in its gap, as a face that isn't fully reconstructed does. Its bare levels, the dipole and the work may therefore be far from a real surface's, and so may the line-up where the crystals hardly bond."]}, "run_times": ["structure search with the learned potential PET-MAD and D3 (204 atoms): 639 s on 16 vCPUs (AMD EPYC).", "r²SCAN+rVV10 potentials and edges of a bulk crystal in our DFT code (2 atoms): 6 s on 16 vCPUs (Intel Xeon).", "HSE06 band edges of a bulk crystal in our DFT code (2 atoms): 8 s on 16 vCPUs (Intel Xeon).", "r²SCAN+rVV10 relaxation of a slab in our DFT code, 7 runs (60 to 204 atoms): 61 to 480 s each on 16 vCPUs (AMD EPYC, Intel Xeon).", "r²SCAN+rVV10 single point of a slab in our DFT code, 7 runs (60 to 204 atoms): 60 to 548 s each on 16 vCPUs (AMD EPYC, Intel Xeon)."]}